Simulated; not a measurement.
{"material": "C2/m Lu₂Si₂O₇(010) on P4₂/mnm MgF₂(110)", "family": "junctions of semiconductors and insulators", "design": {"substrate": "MgF2", "film": "Lu2Si2O7", "fit": 1}, "method": "One abrupt interface between two stoichiometric slabs in vacuum, at 0 K, with the film strained to the substrate. Indices are on the axes of each space group's standard setting. Each crystal was relaxed beforehand in r²SCAN+rVV10 in VASP. The learned potential PET-MAD ranked its faces and endings, and with D3 chose the arrangement, and but for magnetic metals and some other magnets set the film's thinning and inner displacements and each slab's far face, which DFT holds as they are. r²SCAN+rVV10 in our DFT code (PAW, 480 eV, dipole correction) relaxed up to 6 Å on each side of the interface, and the same atoms of each slab alone, for up to three pairs of endings. The values are those of the pair with the highest work of separation less the cost of its two cuts, which is the potential's less what the bare slabs gain in DFT. Band edges are those of the unstrained bulk crystals in HSE06, plus any spin–orbit shift from r²SCAN in VASP, lined up by the atoms' potentials in each slab's middle, and followed to the interface along any field there.", "check_against_measurements": {"summary": "The valence offsets were compared with published measurements on 103 pairs, whatever face was measured, and the conduction offsets on 40, many of them derived from measured gaps. They were 0.91 and 0.93 eV off (root mean square). Half of the valence offsets were within 0.38 eV, but 19 missed by over 1 eV, and the worst by 3.9 eV. Sorted afterwards, those with a face that is said to be made neutral by a partly filled plane, or with a warning of a field, did no better than predicting no change, and those with a gap of over 6 eV were about 1.2 eV off. The work and the dipole are unchecked. About a fifth of the library was added after this comparison: most of its magnets, ordered alloys and semimetals, every crystal of over 24 atoms, and those with Pr, Nd or a noble gas.", "properties": {"valence offset": {"bar": "missed, with a mean error in a change of 0.92 eV, against a bar of 0.35 and 1.76 for predicting no change", "least_change_taken_as_resolved": "0.95 eV"}, "conduction offset": {"bar": "missed, with a mean error in a change of 0.70 eV, against a bar of 0.35 and 1.42 for predicting no change", "least_change_taken_as_resolved": "0.95 eV"}}}, "known_limit": "Where our DFT code holds a lanthanide's 4f shell in the core, it uses pslibrary's PAW files with an added f projector. That projector was set by agreement with VASP, so a repeat in VASP isn't wholly independent.", "warnings": ["The 4f electrons of Lu are held in the core, as for a trivalent atom, by pslibrary's PAW files with an added f projector that was set by agreement with VASP.", "Nothing tests how far the two crystals would react in time, or whether this interface could be grown. Other faces, endings or oxygen contents can give very different values."], "substrate": {"formula": "MgF2", "space_group": "P4_2/mnm", "lattice_lengths_A": [4.586, 4.586, 3.027], "face": "(110)", "cells_in_the_ending": 1, "outer_planes_before_relaxing": "F, Mg₂F₂ at 1.3 Å, F at 2.6 Å", "on_the_relaxed_bare_face": "each element's outermost atom lies at a depth of 0.0 Å for F and 1.1 Å for Mg", "hse06_gap_eV": 9.63, "r2scan_rvv10_gap_without_spin_orbit_coupling_eV": 8.14, "spin_orbit_coupling_included": false, "bare_ionisation_energy_eV": 11.38, "bare_electron_affinity_eV": 1.75}, "film": {"formula": "Lu2Si2O7", "space_group": "C2/m", "lattice_lengths_A": [6.701, 8.735, 4.699], "face": "(010)", "cells_in_the_ending": 1, "outer_planes_before_relaxing": "Lu, O₂ at 0.3 Å, Si₂O₃ at 1.7 Å", "on_the_relaxed_bare_face": "each element's outermost atom lies at a depth of 0.0 Å for O, 0.0 Å for Lu and 1.3 Å for Si", "note": "The lattice lengths are the unstrained crystal's, and the bare levels the strained film's.", "hse06_gap_eV": 6.72, "r2scan_rvv10_gap_without_spin_orbit_coupling_eV": 5.47, "spin_orbit_coupling_included": true, "bare_ionisation_energy_eV": 6.48, "bare_electron_affinity_eV": -0.24}, "fit": "2 cells of Lu₂Si₂O₇(010) on 3 of MgF₂(110), with [101] along [1-11], in 58.9 Å² and 218 atoms; the film is strained by −0.5% and −3.9% in the plane and +3.0% along its normal", "values": {"valence_offset_eV": 3.87, "conduction_offset_eV": 0.97, "work_of_separation_J_per_m2": 0.95, "shortest_distance_across_A": 1.97, "interface_dipole_eV": -1.02, "alignment": "staggered (type II), with the lower conduction edge in MgF₂ and the higher valence edge in Lu₂Si₂O₇"}, "standard_errors": {}, "definitions": {"valence_offset_eV": "The film's valence edge less the substrate's.", "conduction_offset_eV": "The film's conduction edge less the substrate's.", "work_of_separation_J_per_m2": "The energy to part the interface into two relaxed slabs, with the film still strained.", "shortest_distance_across_A": "The shortest distance between an atom of the substrate and one of the film.", "interface_dipole_eV": "How far joining raises the film's levels against the substrate's, from where a common vacuum level puts them."}, "search": ["the learned potential PET-MAD, with D3's dispersion, relaxed 32 placings, and has a work of separation of 0.98 J/m² for this one", "MgF₂ ends, before relaxing and in one cell of its face, in F, Mg₂F₂ at 1.3 Å, F at 2.6 Å", "Lu₂Si₂O₇ ends, before relaxing and in one cell of its face, in Lu, O₂ at 0.3 Å, Si₂O₃ at 1.7 Å"], "other_endings": [], "bonding": "shortest distance across 1.97 Å (O–Mg, the film's atom first); contacts within 1.17 times their covalent radii and 0.7 Å of both atoms' shortest: O–Mg 1.7 per nm² at 1.97 Å, Lu–F 5.1 per nm² at 2.12–2.29 Å", "structure": {"cell_A": [[3.027, 6.486, 0.0], [-6.053, 6.486, 0.0], [0.0, 0.0, 56.0]], "symbols": "F Mg Mg F F F F Mg Mg F F F F Mg Mg F F F F Mg Mg F F F F Mg Mg F F F F Mg Mg F F F F Mg Mg F F F F Mg Mg F F F F Mg Mg F F F F Mg Mg F F F F Mg Mg F F F F Mg Mg F F F F Mg Mg F F F F Mg Mg F F F F Mg Mg F F F F Mg Mg F F F F Mg Mg F F F F Mg Mg F F F Lu O O Si Si O O O O O Lu Lu O O Si Si O O O O O Lu Lu O O Si Si O O O O O Lu Lu O O Si Si O O O O O Lu Lu O O Si Si O O O O O Lu Lu O O Si Si O O O O O Lu Lu O O Si Si O O O O O Lu Lu O O Si Si O O O O O Lu Lu O O Si Si O O O O O Lu Lu O O Si Si O O O O O Lu", "substrate_atoms": 108, "positions_from_the_learned_potential_A": [[-3.03, 6.49, 7.15], [-3.02, 9.73, 8.56], [-1.52, 6.49, 8.3], [-1.51, 8.5, 8.35], [-1.51, 10.96, 8.34], [-3.03, 6.48, 9.71], [-3.03, 9.73, 10.47], [-3.03, 6.49, 11.68], [-1.51, 9.73, 11.76], [-4.54, 5.2, 11.72], [-1.51, 7.77, 11.71], [-3.03, 9.73, 13.01], [-3.03, 6.49, 13.7], [-3.03, 9.73, 14.98], [-1.51, 6.49, 14.98], [-1.51, 8.45, 14.98], [-1.51, 11.01, 14.98], [-3.03, 6.49, 16.26], [-3.03, 9.73, 16.94], [-3.03, 6.49, 18.22], [-1.51, 9.73, 18.22], [-4.54, 5.21, 18.22], [-1.51, 7.77, 18.22], [-3.03, 9.73, 19.5], [-3.03, 6.49, 20.18], [-3.02, 9.72, 21.41], [-1.47, 6.49, 21.49], [-1.51, 8.45, 21.49], [-1.51, 11.01, 21.51], [-3.01, 6.49, 22.78], [-3.01, 9.69, 23.37], [-3.0, 6.51, 24.69], [-1.54, 9.71, 24.66], [-4.52, 5.26, 24.76], [-1.49, 7.69, 25.06], [-3.09, 9.98, 25.81], [-0.0, 0.01, 7.15], [0.0, 3.24, 8.56], [-4.54, 6.49, 8.3], [-4.54, 8.5, 8.35], [1.52, 4.47, 8.34], [3.02, 6.48, 9.71], [-0.0, 3.25, 10.47], [-6.05, 6.49, 11.68], [1.51, 3.24, 11.76], [1.51, 5.2, 11.72], [-4.54, 7.77, 11.71], [-0.0, 3.24, 13.01], [0.0, 0.0, 13.7], [-0.0, 3.24, 14.98], [-4.54, 6.49, 14.98], [-4.54, 8.45, 14.98], [1.51, 4.52, 14.98], [0.0, 0.0, 16.26], [-0.0, 3.24, 16.94], [0.0, 0.0, 18.22], [1.51, 3.24, 18.22], [1.51, 5.21, 18.22], [-4.54, 7.77, 18.22], [-0.0, 3.24, 19.5], [0.0, 0.0, 20.18], [-0.02, 3.25, 21.45], [-4.54, 6.49, 21.43], [-4.55, 8.45, 21.52], [1.52, 4.51, 21.51], [3.02, 6.49, 22.77], [-0.09, 3.26, 23.47], [-0.01, 0.03, 24.67], [1.51, 3.29, 24.56], [1.47, 5.31, 25.04], [-4.53, 7.77, 24.78], [0.22, 3.3, 26.01], [-0.0, 6.49, 7.15], [-3.02, 3.24, 8.56], [1.51, 6.49, 8.3], [-1.51, 2.02, 8.35], [-1.51, 4.47, 8.34], [-0.0, 6.48, 9.71], [-3.03, 3.25, 10.47], [0.0, 6.49, 11.68], [-1.51, 3.24, 11.76], [-1.51, 5.2, 11.72], [1.51, 7.77, 11.71], [-3.03, 3.24, 13.01], [-0.0, 6.49, 13.7], [-3.03, 3.24, 14.98], [1.51, 6.49, 14.98], [-1.51, 1.96, 14.98], [-1.51, 4.52, 14.98], [-0.0, 6.49, 16.26], [-3.03, 3.24, 16.94], [-0.0, 6.49, 18.22], [-1.51, 3.24, 18.22], [-1.51, 5.21, 18.22], [1.51, 7.77, 18.22], [-3.03, 3.24, 19.5], [-0.0, 6.49, 20.18], [-3.02, 3.23, 21.47], [1.47, 6.49, 21.49], [-1.5, 1.96, 21.49], [-1.53, 4.53, 21.47], [-0.01, 6.47, 22.77], [-2.96, 3.26, 23.48], [0.02, 6.52, 25.83], [-1.48, 3.2, 24.9], [-1.64, 5.22, 25.39], [1.55, 7.74, 25.14], [-0.13, 9.67, 25.94], [-2.9, 4.16, 48.85], [-2.93, 9.11, 48.84], [-4.37, 5.71, 48.84], [-5.13, 6.01, 47.45], [-2.17, 8.8, 47.45], [-1.38, 7.4, 47.42], [-3.33, 11.42, 47.29], [-0.95, 9.88, 47.28], [-4.24, 5.91, 46.07], [-3.06, 8.89, 46.07], [-2.89, 4.16, 45.58], [-3.65, 7.41, 44.6], [2.26, 5.69, 44.18], [-0.49, 9.12, 44.18], [-1.37, 9.23, 42.82], [-2.91, 12.07, 42.82], [-2.14, 10.65, 42.82], [-2.54, 8.12, 42.82], [-4.76, 6.69, 42.82], [-0.48, 9.13, 41.46], [2.25, 5.68, 41.47], [-3.65, 7.41, 41.11], [1.64, 4.16, 40.04], [-3.04, 8.92, 39.68], [-4.26, 5.89, 39.68], [-5.15, 5.99, 38.33], [-2.15, 8.83, 38.33], [-1.38, 7.41, 38.33], [-3.3, 11.37, 38.33], [-0.98, 9.94, 38.33], [-4.26, 5.89, 36.97], [-3.04, 8.92, 36.97], [1.64, 4.16, 36.61], [-3.65, 7.41, 35.54], [2.25, 5.68, 35.19], [-0.48, 9.13, 35.19], [-1.37, 9.23, 33.83], [-2.91, 12.07, 33.83], [-2.14, 10.65, 33.83], [-2.54, 8.12, 33.83], [-4.76, 6.69, 33.83], [-0.47, 9.14, 32.49], [2.27, 5.69, 32.47], [-3.68, 7.4, 32.06], [1.71, 4.16, 31.01], [-2.95, 8.92, 30.75], [-4.24, 5.91, 30.56], [-5.13, 6.01, 29.18], [-2.13, 8.78, 29.34], [-1.2, 7.46, 29.36], [-3.3, 11.39, 29.24], [-0.99, 9.94, 29.37], [-4.34, 5.81, 27.79], [-3.07, 8.81, 28.07], [1.71, 3.93, 27.67], [1.64, 4.16, 48.85], [-1.41, 2.62, 48.84], [0.17, 5.71, 48.84], [-0.59, 6.01, 47.45], [-0.66, 2.32, 47.45], [0.13, 0.92, 47.42], [-1.81, 4.93, 47.29], [0.56, 3.39, 47.28], [0.3, 5.91, 46.07], [-1.55, 2.41, 46.07], [1.65, 4.16, 45.58], [0.89, 7.41, 44.6], [-2.28, 5.69, 44.18], [1.02, 2.64, 44.18], [0.14, 2.74, 42.82], [-1.4, 5.58, 42.82], [-0.63, 4.16, 42.82], [-1.03, 1.64, 42.82], [-0.22, 6.69, 42.82], [1.03, 2.65, 41.46], [-2.29, 5.68, 41.47], [0.89, 7.41, 41.11], [-2.9, 4.16, 40.04], [-1.53, 2.44, 39.68], [0.28, 5.89, 39.68], [-0.61, 5.99, 38.33], [-0.64, 2.34, 38.33], [0.13, 0.92, 38.33], [-1.79, 4.88, 38.33], [0.53, 3.45, 38.33], [0.28, 5.89, 36.97], [-1.53, 2.44, 36.97], [-2.9, 4.16, 36.61], [0.89, 7.41, 35.54], [-2.29, 5.68, 35.19], [1.03, 2.65, 35.19], [0.14, 2.74, 33.83], [-1.4, 5.58, 33.83], [-0.63, 4.16, 33.83], [-1.03, 1.64, 33.83], [-0.22, 6.69, 33.83], [1.03, 2.66, 32.47], [-2.27, 5.7, 32.47], [0.89, 7.4, 32.06], [-2.87, 4.18, 31.06], [-1.5, 2.47, 30.69], [0.44, 5.92, 30.51], [-0.5, 6.02, 29.19], [-0.67, 2.32, 29.28], [0.12, 0.92, 29.32], [-1.72, 4.98, 29.37], [0.54, 3.42, 29.33], [0.18, 5.83, 27.69], [-1.56, 2.52, 27.98], [-2.89, 4.21, 27.81]], "relaxed_positions_A": [[-3.03, 6.49, 7.15], [-3.02, 9.73, 8.56], [-1.52, 6.49, 8.3], [-1.51, 8.5, 8.35], [-1.51, 10.96, 8.34], [-3.03, 6.48, 9.71], [-3.03, 9.73, 10.47], [-3.03, 6.49, 11.68], [-1.51, 9.73, 11.76], [-4.54, 5.2, 11.72], [-1.51, 7.77, 11.71], [-3.03, 9.73, 13.01], [-3.03, 6.49, 13.7], [-3.03, 9.73, 14.98], [-1.51, 6.49, 14.98], [-1.51, 8.45, 14.98], [-1.51, 11.01, 14.98], [-3.03, 6.49, 16.26], [-3.03, 9.73, 16.94], [-3.03, 6.49, 18.22], [-1.51, 9.73, 18.22], [-4.54, 5.21, 18.22], [-1.51, 7.77, 18.22], [-3.03, 9.73, 19.5], [-3.03, 6.49, 20.18], [-3.02, 9.73, 21.42], [-1.48, 6.49, 21.5], [-1.51, 8.46, 21.46], [-1.51, 11.02, 21.5], [-3.0, 6.51, 22.79], [-3.01, 9.69, 23.36], [-3.01, 6.53, 24.74], [-1.54, 9.72, 24.67], [-4.52, 5.27, 24.71], [-1.49, 7.72, 25.06], [-3.1, 10.04, 25.8], [-0.0, 0.01, 7.15], [0.0, 3.24, 8.56], [-4.54, 6.49, 8.3], [-4.54, 8.5, 8.35], [1.52, 4.47, 8.34], [3.02, 6.48, 9.71], [-0.0, 3.25, 10.47], [-6.05, 6.49, 11.68], [1.51, 3.24, 11.76], [1.51, 5.2, 11.72], [-4.54, 7.77, 11.71], [0.0, 3.24, 13.01], [0.0, 0.0, 13.7], [0.0, 3.24, 14.98], [-4.54, 6.49, 14.98], [-4.54, 8.45, 14.98], [1.51, 4.52, 14.98], [0.0, 0.0, 16.26], [0.0, 3.24, 16.94], [0.0, 0.0, 18.22], [1.51, 3.24, 18.22], [1.51, 5.21, 18.22], [-4.54, 7.77, 18.22], [0.0, 3.24, 19.5], [0.0, 0.0, 20.18], [-0.02, 3.26, 21.47], [-4.54, 6.49, 21.46], [-4.56, 8.46, 21.5], [1.52, 4.51, 21.5], [3.01, 6.51, 22.78], [-0.1, 3.27, 23.46], [-0.01, 0.04, 24.71], [1.51, 3.32, 24.55], [1.45, 5.35, 24.99], [-4.53, 7.8, 24.77], [0.25, 3.33, 26.0], [-0.0, 6.49, 7.15], [-3.02, 3.24, 8.56], [1.51, 6.49, 8.3], [-1.51, 2.02, 8.35], [-1.51, 4.47, 8.34], [-0.0, 6.48, 9.71], [-3.03, 3.25, 10.47], [0.0, 6.49, 11.68], [-1.51, 3.24, 11.76], [-1.51, 5.2, 11.72], [1.51, 7.77, 11.71], [-3.03, 3.24, 13.01], [0.0, 6.49, 13.7], [-3.03, 3.24, 14.98], [1.51, 6.49, 14.98], [-1.51, 1.96, 14.98], [-1.51, 4.52, 14.98], [0.0, 6.49, 16.26], [-3.03, 3.24, 16.94], [0.0, 6.49, 18.22], [-1.51, 3.24, 18.22], [-1.51, 5.21, 18.22], [1.51, 7.77, 18.22], [-3.03, 3.24, 19.5], [0.0, 6.49, 20.18], [-3.01, 3.24, 21.5], [1.47, 6.49, 21.51], [-1.5, 1.97, 21.46], [-1.53, 4.53, 21.45], [-0.01, 6.48, 22.76], [-2.96, 3.27, 23.48], [0.03, 6.56, 25.88], [-1.46, 3.22, 24.95], [-1.64, 5.24, 25.41], [1.55, 7.76, 25.15], [-0.14, 9.72, 25.93], [-2.9, 4.13, 48.77], [-2.92, 9.08, 48.75], [-4.36, 5.68, 48.75], [-5.12, 5.98, 47.37], [-2.17, 8.78, 47.37], [-1.38, 7.38, 47.34], [-3.32, 11.39, 47.21], [-0.95, 9.85, 47.2], [-4.24, 5.89, 45.99], [-3.06, 8.87, 45.99], [-2.89, 4.14, 45.5], [-3.65, 7.38, 44.52], [2.27, 5.66, 44.1], [-0.48, 9.1, 44.1], [-1.37, 9.2, 42.74], [-2.9, 12.04, 42.74], [-2.13, 10.62, 42.74], [-2.54, 8.1, 42.74], [-4.76, 6.67, 42.74], [-0.48, 9.11, 41.38], [2.26, 5.65, 41.38], [-3.65, 7.38, 41.03], [1.65, 4.14, 39.96], [-3.04, 8.9, 39.6], [-4.26, 5.86, 39.6], [-5.15, 5.96, 38.24], [-2.15, 8.8, 38.24], [-1.38, 7.38, 38.24], [-3.3, 11.34, 38.24], [-0.98, 9.91, 38.24], [-4.26, 5.86, 36.89], [-3.04, 8.9, 36.89], [1.65, 4.14, 36.53], [-3.65, 7.38, 35.46], [2.26, 5.65, 35.1], [-0.48, 9.11, 35.1], [-1.37, 9.2, 33.75], [-2.9, 12.04, 33.75], [-2.13, 10.62, 33.75], [-2.54, 8.1, 33.75], [-4.76, 6.67, 33.75], [-0.46, 9.11, 32.4], [2.27, 5.66, 32.39], [-3.67, 7.37, 32.02], [1.71, 4.13, 30.97], [-2.96, 8.89, 30.68], [-4.22, 5.9, 30.5], [-5.14, 5.98, 29.13], [-2.12, 8.75, 29.29], [-1.19, 7.43, 29.29], [-3.3, 11.35, 29.21], [-0.98, 9.92, 29.33], [-4.35, 5.76, 27.72], [-3.05, 8.8, 28.0], [1.72, 3.91, 27.66], [1.64, 4.13, 48.77], [-1.41, 2.6, 48.75], [0.18, 5.68, 48.75], [-0.58, 5.98, 47.37], [-0.66, 2.29, 47.37], [0.14, 0.89, 47.34], [-1.81, 4.91, 47.21], [0.57, 3.36, 47.2], [0.3, 5.89, 45.99], [-1.54, 2.38, 45.99], [1.65, 4.14, 45.5], [0.89, 7.38, 44.52], [-2.27, 5.66, 44.1], [1.03, 2.61, 44.1], [0.15, 2.72, 42.74], [-1.39, 5.56, 42.74], [-0.62, 4.14, 42.74], [-1.03, 1.61, 42.74], [-0.22, 6.67, 42.74], [1.04, 2.62, 41.38], [-2.28, 5.65, 41.38], [0.89, 7.38, 41.03], [-2.89, 4.14, 39.96], [-1.52, 2.41, 39.6], [0.28, 5.86, 39.6], [-0.61, 5.96, 38.24], [-0.63, 2.31, 38.24], [0.14, 0.89, 38.24], [-1.78, 4.85, 38.24], [0.54, 3.42, 38.24], [0.28, 5.86, 36.89], [-1.53, 2.41, 36.89], [-2.89, 4.14, 36.53], [0.89, 7.38, 35.46], [-2.28, 5.65, 35.1], [1.04, 2.62, 35.1], [0.15, 2.72, 33.75], [-1.39, 5.56, 33.75], [-0.62, 4.14, 33.75], [-1.03, 1.61, 33.75], [-0.22, 6.67, 33.75], [1.04, 2.62, 32.39], [-2.28, 5.67, 32.39], [0.9, 7.38, 32.02], [-2.87, 4.15, 31.02], [-1.52, 2.43, 30.62], [0.45, 5.88, 30.5], [-0.49, 5.99, 29.18], [-0.68, 2.3, 29.22], [0.09, 0.88, 29.2], [-1.73, 4.95, 29.34], [0.55, 3.37, 29.29], [0.21, 5.79, 27.69], [-1.57, 2.52, 27.9], [-2.89, 4.2, 27.8]], "largest_force_eV_per_A": 0.031}, "run_times": ["structure search with the learned potential PET-MAD and D3 (218 atoms): 282 s on 16 vCPUs (AMD EPYC).", "r²SCAN+rVV10 potentials and edges of a bulk crystal in our DFT code (6 atoms): 3 s on 16 vCPUs (AMD EPYC).", "HSE06 band edges of a bulk crystal in our DFT code (6 atoms): 5 s on 16 vCPUs (Intel Xeon).", "r²SCAN+rVV10 potentials and edges of a bulk crystal in our DFT code (11 atoms): 4 s on 16 vCPUs (AMD EPYC).", "HSE06 band edges of a bulk crystal in our DFT code (11 atoms): 17 s on 16 vCPUs (AMD EPYC).", "r²SCAN+rVV10 relaxation of a slab in our DFT code, 2 runs (110 to 218 atoms): 647 to 4,321 s each on 16 vCPUs (Intel Xeon).", "r²SCAN+rVV10 single point of a slab in our DFT code, 2 runs (110 to 218 atoms): 806 to 5,943 s each on 16 vCPUs (Intel Xeon).", "r²SCAN+rVV10 relaxation of a slab in our DFT code (108 atoms): 91 s on 16 vCPUs (Intel Xeon).", "r²SCAN+rVV10 single point of a slab in our DFT code (108 atoms): 104 s on 16 vCPUs (Intel Xeon)."]}